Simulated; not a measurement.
{"material": "amorphous Al₇₂Sr₁₆Si₁₂ oxide", "family": "silicate, aluminate and oxynitride glasses", "design": {"Al": 72, "Mg": 0, "Sr": 16, "La": 0, "Y": 0, "Sc": 0, "Ta": 0, "Ti": 0, "nitrogen": 0}, "nominal_atomic_percent": {"Al": 29.03, "Sr": 6.45, "Si": 4.84, "O": 59.68}, "method": "One small cell of this glass, which a learned potential quenched from the melt. r²SCAN in the DFT code relaxed the atoms without spin, in a cell whose volume the potential had set, and HSE06 was run on the result. A gap lies between a cell's highest filled and lowest empty levels at Γ, so tail and defect states count. The formation energy is from the elements' crystals and O₂ and N₂ molecules, with no correction. The quench is many orders of magnitude faster than any real melt's, and the glass has no hydrogen or pores, so a deposited film may be denser or lighter. This composition may crystallise or unmix when it is really melted.", "check_against_measurements": "None of these values has been checked against measurements.", "atoms_in_the_cell": {"Al": 24, "O": 49, "Si": 4, "Sr": 5}, "shows_crystalline_order": false, "formation_energy_ev_per_atom": -3.16, "r2scan_gap_ev": 4.1, "hse06_gap_ev": 5.195, "relaxation": {"converged": true, "steps": 5, "energy_change_ev": -0.076, "largest_force_left_ev_per_angstrom": 0.059}, "structure_from_the_learned_potential": {"cubic_cell_side_angstrom": 10.21, "positions_angstrom": {"Al": [[5.035, 9.842, 9.493], [7.849, 3.221, 0.941], [5.284, 2.495, 8.981], [2.675, 7.919, 9.759], [0.235, 4.148, 8.01], [2.425, 0.789, 8.804], [5.814, 5.06, 2.292], [7.273, 3.444, 3.983], [8.271, 6.157, 3.955], [9.737, 0.141, 8.176], [2.811, 7.489, 5.298], [8.737, 1.09, 5.14], [9.46, 8.958, 3.117], [2.823, 4.06, 2.335], [4.441, 4.676, 4.885], [5.664, 2.336, 5.808], [8.273, 5.401, 7.107], [0.33, 2.409, 0.149], [10.056, 3.277, 3.231], [7.329, 5.947, 10.035], [3.334, 1.222, 1.26], [3.235, 3.436, 7.44], [4.165, 5.334, 9.982], [7.991, 2.243, 8.143]], "O": [[8.385, 4.796, 0.517], [4.731, 1.276, 0.054], [10.063, 2.018, 4.452], [3.486, 9.867, 2.063], [6.689, 6.288, 3.14], [7.129, 5.957, 8.296], [6.173, 9.093, 0.369], [2.924, 4.901, 0.836], [8.622, 0.908, 6.921], [1.182, 0.553, 7.672], [7.999, 6.335, 5.685], [1.848, 1.418, 0.19], [4.753, 0.829, 5.505], [7.201, 1.9, 4.774], [3.267, 9.525, 9.358], [8.71, 9.67, 4.541], [9.927, 8.616, 7.531], [3.823, 6.086, 5.615], [9.412, 7.199, 3.177], [1.988, 7.916, 1.153], [8.363, 9.473, 1.791], [8.755, 3.719, 7.434], [3.313, 8.948, 6.218], [4.063, 6.958, 9.397], [0.631, 3.973, 9.678], [3.627, 1.847, 8.091], [5.723, 8.555, 5.403], [3.169, 2.376, 2.492], [6.694, 3.474, 2.314], [3.954, 3.258, 5.83], [5.747, 5.464, 0.587], [4.404, 4.158, 8.654], [3.028, 7.875, 3.614], [9.482, 1.724, 9.14], [1.318, 7.149, 6.063], [9.918, 5.873, 7.642], [6.257, 2.284, 7.466], [6.1, 4.089, 5.1], [5.452, 9.548, 7.771], [4.276, 4.777, 3.146], [9.458, 2.59, 1.62], [1.429, 7.192, 8.843], [1.19, 4.292, 2.892], [6.997, 2.617, 9.721], [8.177, 7.384, 0.254], [1.588, 3.653, 7.084], [0.961, 9.503, 3.058], [8.745, 4.383, 3.818], [8.363, 9.689, 9.213]], "Si": [[4.803, 9.607, 6.228], [2.307, 8.795, 2.489], [0.595, 7.282, 7.474], [7.84, 8.963, 0.328]], "Sr": [[5.792, 8.679, 2.965], [7.789, 8.691, 6.62], [0.358, 5.947, 1.007], [2.081, 1.225, 5.323], [5.18, 6.839, 7.327]]}}, "structure_relaxed_by_dft": {"cubic_cell_side_angstrom": 10.21, "positions_angstrom": {"Al": [[5.034, 9.828, 9.476], [7.859, 3.231, 0.954], [5.304, 2.49, 8.972], [2.707, 7.9, 9.746], [0.247, 4.168, 8.038], [2.421, 0.781, 8.821], [5.816, 5.067, 2.305], [7.271, 3.436, 3.98], [8.291, 6.149, 3.962], [9.712, 0.13, 8.196], [2.769, 7.489, 5.302], [8.757, 1.092, 5.138], [9.448, 8.952, 3.094], [2.84, 4.057, 2.305], [4.419, 4.687, 4.882], [5.648, 2.336, 5.808], [8.283, 5.398, 7.128], [0.326, 2.407, 0.163], [10.074, 3.277, 3.242], [7.343, 5.944, 10.04], [3.354, 1.22, 1.259], [3.233, 3.445, 7.462], [4.193, 5.343, 9.975], [8.009, 2.246, 8.151]], "O": [[8.386, 4.816, 0.576], [4.745, 1.27, 0.031], [10.09, 2.02, 4.463], [3.49, 9.865, 2.058], [6.695, 6.279, 3.166], [7.111, 5.908, 8.305], [6.14, 9.054, 0.362], [2.946, 4.888, 0.805], [8.633, 0.914, 6.916], [1.17, 0.528, 7.708], [7.989, 6.322, 5.697], [1.859, 1.427, 0.203], [4.728, 0.836, 5.518], [7.207, 1.894, 4.777], [3.273, 9.523, 9.378], [8.733, 9.674, 4.533], [9.894, 8.612, 7.557], [3.797, 6.088, 5.634], [9.405, 7.198, 3.169], [2.032, 7.877, 1.149], [8.319, 9.46, 1.787], [8.778, 3.72, 7.438], [3.31, 8.936, 6.231], [4.094, 6.949, 9.346], [0.614, 3.979, 9.71], [3.609, 1.834, 8.069], [5.726, 8.584, 5.375], [3.251, 2.392, 2.477], [6.68, 3.469, 2.318], [3.945, 3.266, 5.844], [5.754, 5.482, 0.605], [4.425, 4.138, 8.663], [3.011, 7.897, 3.624], [9.491, 1.726, 9.145], [1.26, 7.152, 6.04], [9.907, 5.888, 7.69], [6.271, 2.278, 7.458], [6.079, 4.074, 5.083], [5.451, 9.543, 7.752], [4.261, 4.811, 3.145], [9.451, 2.591, 1.631], [1.465, 7.204, 8.816], [1.212, 4.271, 2.872], [7.007, 2.644, 9.721], [8.186, 7.397, 0.208], [1.596, 3.686, 7.1], [0.938, 9.486, 2.969], [8.746, 4.367, 3.816], [8.298, 9.728, 9.211]], "Si": [[4.791, 9.599, 6.213], [2.308, 8.792, 2.467], [0.584, 7.292, 7.479], [7.809, 8.962, 0.321]], "Sr": [[5.747, 8.67, 2.944], [7.798, 8.693, 6.567], [0.339, 5.97, 1.009], [2.076, 1.254, 5.435], [5.223, 6.845, 7.287]]}}, "run_times": ["a learned potential's quench at 7 K/ps in LAMMPS, 4 melts to a run, 4 runs (399 to 400 atoms): 3,048 to 3,181 s each on 4 vCPUs (AMD EPYC).", "a learned potential's quench of 6 small cells in LAMMPS (82 atoms): 274 s on 4 vCPUs (AMD EPYC).", "r²SCAN relaxation, 6 runs (77 to 82 atoms): 26 to 43 s each on 16 vCPUs (AMD EPYC, Intel Xeon).", "r²SCAN single point, 6 runs (77 to 82 atoms): 7 to 11 s each on 16 vCPUs (AMD EPYC).", "HSE06 single point, 6 runs (77 to 82 atoms): 12 to 21 s each on 16 vCPUs (AMD EPYC, Intel Xeon)."]}